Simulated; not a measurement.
{"formula": "Y2GeWO8", "space_group": "I-4", "property": "phonon spectrum", "method": {"name": "harmonic phonons by finite displacements in r²SCAN", "program": "Our DFT code for the forces and phonopy 4.13 for the interpolation, with our own scripts for the force constants and sums", "known_error": "In our tests of r²SCAN, 11 of 136 crystals with a measured structure had an imaginary mode, and in 7 crystals whose lowest mode was at 20i to 73i cm⁻¹, VASP's lay within 9 cm⁻¹ of it."}, "notes": ["The force constants are from frozen waves at 4 distinct wavevectors, on a superlattice that is at least 10 Å across.", "The LO–TO splitting is from Born charges and ε∞ found by perturbation theory in our DFT code with r²SCAN.", "The zone's boundary is listed only where a wave doubles the cell.", "The dispersion's lines are in the reciprocal axes of the conventional cell, and run from Γ up to the wave that doubles the primitive cell. A point with * is interpolated, which is least sure for the lowest branches, and can make a real mode imaginary. At ζ = 0 the longitudinal modes have their shift for that direction.", "A negative frequency is an imaginary one.", "Wavevectors q are in the reciprocal axes of the conventional cell.", "The values leave out spin–orbit coupling.", "The remaining notes are on the crystal's structure and ground state.", "In a wide-gap oxide of Ti, V, Nb, Ta, Mo or W, the gap in r²SCAN is typically 0 to 15% below the measured edge of absorption, by our tests."], "caution": "Some of these results are doubtful; see the notes after them.", "structure": {"cell": {"a": 5.099, "c": 11.02}, "sites": [["Y", "2a", 0, 0, 0], ["Y", "2c", 0, 0.5, 0.25], ["Ge", "2b", 0, 0, 0.5], ["W", "2d", 0, 0.5, 0.75], ["O", "8g", 0.1576, 0.2408, 0.8326], ["O", "8g", 0.17, 0.7608, 0.4126]], "relaxed_in": "r²SCAN", "starting_structure": "a guess, made by putting other elements into another crystal's structure, and relaxing or resizing it with learned potentials"}, "values": {"has_imaginary_modes": true, "most_imaginary_frequency_cm-1": -64, "most_imaginary_at": "q = (1/2, 0, 1/2)", "highest_frequency_cm-1": 913, "optical_frequencies_at_gamma_cm-1": [65, 120, 120, 176, 176, 196, 196, 203, 218, 246, 246, 247, 274, 297, 334, 334, 346, 366, 370, 370, 448, 448, 460, 477, 528, 673, 682, 682, 737, 776, 776, 804, 911], "frequencies_at_zone_boundary_cm-1": {"q = (1/2, 0, 1/2)": [-64, 103, 113, 126, 135, 157, 168, 172, 188, 201, 210, 227, 232, 239, 258, 268, 302, 322, 327, 352, 379, 406, 414, 448, 451, 467, 473, 498, 669, 686, 694, 737, 786, 804, 866, 913], "q = (0, 0, 1)": [-13, 30, 30, 108, 108, 156, 156, 172, 178, 201, 201, 208, 237, 237, 255, 280, 297, 297, 346, 356, 407, 407, 427, 429, 445, 445, 496, 536, 684, 684, 726, 738, 778, 778, 856, 910], "q = (1/2, 1/2, 0)": [76, 86, 94, 133, 140, 151, 160, 163, 191, 196, 207, 221, 237, 244, 255, 272, 317, 329, 334, 355, 392, 398, 424, 430, 456, 470, 471, 476, 673, 682, 702, 721, 803, 814, 830, 913]}, "dispersion_cm-1": {"(ζ, 0, 0)": {"ζ = 0": [0, 0, 0, 65, 120, 130, 176, 183, 196, 203, 218, 227, 246, 247, 267, 274, 297, 334, 341, 346, 366, 370, 428, 448, 453, 460, 477, 528, 673, 682, 718, 737, 776, 804, 877, 911], "ζ = 1/2*": [-57, 87, 114, 124, 144, 160, 162, 178, 192, 198, 209, 224, 232, 246, 259, 271, 276, 319, 335, 363, 381, 403, 417, 442, 451, 466, 475, 497, 669, 685, 695, 737, 782, 808, 865, 913], "ζ = 7/12*": [-57, 97, 103, 124, 139, 152, 160, 169, 197, 203, 214, 222, 229, 239, 261, 270, 285, 313, 334, 359, 389, 408, 417, 440, 450, 466, 475, 499, 670, 687, 692, 737, 781, 812, 860, 912], "ζ = 1": [-13, 30, 30, 108, 108, 156, 156, 172, 178, 201, 201, 208, 237, 237, 255, 280, 297, 297, 346, 356, 407, 407, 427, 429, 445, 445, 496, 536, 684, 684, 726, 738, 778, 778, 856, 910]}, "(ζ, ζ, 0)": {"ζ = 0": [0, 0, 0, 65, 120, 130, 176, 183, 196, 203, 218, 227, 246, 247, 267, 274, 297, 334, 341, 346, 366, 370, 428, 448, 453, 460, 477, 528, 673, 682, 718, 737, 776, 804, 877, 911], "ζ = 1/8*": [-15, 29, 60, 88, 125, 137, 173, 181, 190, 207, 215, 238, 240, 254, 261, 271, 288, 335, 339, 346, 364, 379, 428, 449, 453, 458, 475, 520, 673, 683, 712, 737, 779, 802, 875, 912], "ζ = 1/4*": [23, 60, 89, 128, 135, 145, 172, 175, 180, 205, 214, 232, 238, 250, 267, 277, 278, 330, 337, 351, 367, 394, 425, 443, 455, 461, 471, 503, 675, 685, 700, 734, 787, 801, 865, 913], "ζ = 1/2": [76, 86, 94, 133, 140, 151, 160, 163, 191, 196, 207, 221, 237, 244, 255, 272, 317, 329, 334, 355, 392, 398, 424, 430, 456, 470, 471, 476, 673, 682, 702, 721, 803, 814, 830, 913]}, "(0, 0, ζ)": {"ζ = 0": [0, 0, 0, 71, 120, 120, 176, 176, 196, 196, 205, 239, 246, 246, 247, 297, 333, 334, 334, 346, 366, 370, 370, 448, 448, 468, 528, 533, 682, 682, 715, 737, 776, 776, 856, 911], "ζ = 1/2*": [21, 21, 40, 102, 114, 114, 166, 166, 197, 197, 203, 223, 246, 246, 251, 290, 307, 307, 335, 362, 379, 394, 394, 447, 447, 460, 508, 538, 683, 683, 721, 738, 777, 777, 856, 911], "ζ = 1": [-13, 30, 30, 108, 108, 156, 156, 172, 178, 201, 201, 208, 237, 237, 255, 280, 297, 297, 346, 356, 407, 407, 427, 429, 445, 445, 496, 536, 684, 684, 726, 738, 778, 778, 856, 910]}}, "density_of_states": {"bin_width_cm-1": 50, "percent_of_modes": [1, 4, 8, 11, 13, 7, 7, 6, 8, 9, 1, 0, 0, 7, 4, 3, 3, 2, 3], "percent_imaginary": 1.7}, "mean_frequency_cm-1": null, "zero_point_energy_meV_per_atom": null, "vibrational_entropy_J_per_K_mol_atoms": null, "isochoric_heat_capacity_J_per_K_mol_atoms": null}, "ground_state": {"method": "r²SCAN", "program": "our DFT code", "energy_above_hull_meV_per_atom": 0, "magnetic_order": "none"}, "notes_on_the_results": {"notes": ["There are imaginary modes at 2 of the 4 wavevectors that were calculated. The lowest calculated mode is 64i cm⁻¹ at q = (1/2, 0, 1/2). It has 55% of its kinetic energy on W and 32% on O. O moves furthest. So the crystal would distort at 0 K, unless zero-point motion prevents it. Heat can make such a structure stable, which harmonic phonons can't show.", "The optical frequencies at Γ are without the shift of the longitudinal modes, which takes none above the highest.", "The sums over the modes don't count as values, since they need every mode to be real. With every imaginary mode, which is 1.7% of all, taken as a real one of the same size, the sums over the zone give a mean frequency of 383 cm⁻¹, a zero-point energy of 71.2 meV per atom, and at 298 K an entropy of 19.4 and a heat capacity of 18.5 J/(K·mol of atoms). The lowest gap in the spectrum runs from 538 to 667 cm⁻¹."]}, "run_times": {"this_property": ["Our DFT code, r²SCAN single point, 21 runs (12 atoms, 128 k-points): 12 to 20 s each on 4 vCPUs (AMD EPYC), summing to 6.2 min.", "Our DFT code, r²SCAN single point, 64 runs (24 atoms, 64 k-points): 9 to 16 s each on 16 vCPUs (AMD EPYC), summing to 13 min.", "Our DFT code, r²SCAN DFPT permittivity and Born charges with their ground state (12 atoms, 75 k-points, further k-points of its own for the field's response): 10 s on 16 vCPUs (AMD EPYC).", "phonopy, phonon spectrum and thermal properties from given force constants (12 atoms): 7 s on 4 vCPUs (AMD EPYC).", "phonopy, phonon density of states from given force constants (12 atoms): 3 s on 4 vCPUs (AMD EPYC).", "phonopy, phonon dispersion from given force constants (12 atoms): 1 s on 4 vCPUs (AMD EPYC).", "Together these used 3.9 vCPU-hours."]}}